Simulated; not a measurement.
{"material": "Pnnm Pd₂B(110) on C2/m HgCdO₂(100)", "family": "metals on semiconductors and insulators", "design": {"substrate": "HgCdO2", "film": "Pd2B", "fit": 1}, "method": "One abrupt interface between two stoichiometric slabs in vacuum, at 0 K, with the film strained to the substrate. Indices are on the axes of each space group's standard setting. Each crystal was relaxed beforehand in r²SCAN+rVV10 in VASP. The learned potential PET-MAD ranked its faces and endings, and with D3 chose the arrangement, and but for magnetic metals and some other magnets set the film's thinning and inner displacements and each slab's far face, which DFT holds as they are. r²SCAN+rVV10 in our DFT code (PAW, 480 eV, dipole correction) relaxed up to 6 Å on each side of the interface, and the same atoms of each slab alone, for up to three pairs of endings. The values are those of the pair with the highest work of separation less the cost of its two cuts, which is the potential's less what the bare slabs gain in DFT. Band edges are those of the unstrained bulk crystals in HSE06, plus any spin–orbit shift from r²SCAN in VASP, lined up by the atoms' potentials in each slab's middle, and followed to the interface along any field there.", "check_against_measurements": {"summary": "The barriers were compared with published measurements on 249 pairs, whatever face was measured and with a pair's two barriers related by its measured gap, and were 0.45 eV off for electrons and 0.53 for holes (root mean square), with the largest misses on wide gaps. Their differences between two substrates under one metal beat predicting none, though for electrons only narrowly without the gaps of over 5 eV, but those between two metals on one substrate didn't: they were 0.44 eV off against 0.38, though 70% of those measured at 0.2 eV or more had the right sign. The works were compared with those of 62 pairs, mostly from liquid drops on ceramics or glass and then raised by 28% (the median by which the solid metals' calculated surface energies exceed their liquids' measured surface tensions), and were 0.76 J/m² too high on average, most of all on nitrides, SiC and diamond, and their differences were worse than predicting none (1.04 against 0.54 J/m²). The dipole is unchecked. Where two metals' barriers were calculated to differ by 0.65 eV or more, the measured difference was typically a third of that, so a ranking of metals is the calculation's, and may not hold in real contacts. The 25 electron barriers that were calculated at 0.6 eV or less, with 1.5 eV or more for holes, were 0.5 eV too low on average. About a fifth of the library was added after this comparison: most of its magnets, ordered alloys and semimetals, every crystal of over 24 atoms, and those with Pr, Nd or a noble gas. Eleven electron barriers with those metals, seven of them Cr's, were then 0.77 eV off, or 0.43 without Cr on BN, which was 2.2 eV too low. Three more were stopped unfinished.", "properties": {"electron barrier": {"bar": "missed, with an error in a change of substrate of 0.63 eV, against a bar of 0.40 and 1.31 for predicting no change", "least_change_taken_as_resolved": "0.65 eV"}, "hole barrier": {"bar": "missed, with an error in a change of substrate of 0.80 eV, against a bar of 0.40 and 1.71 for predicting no change", "least_change_taken_as_resolved": "0.8 eV"}}, "failed": {"a barrier's change between two metals on one substrate": "an error of 0.44 eV, against a bar of 0.40 and 0.38 for predicting no change", "work of separation": "an error in a change of 1.04 J/m², against a bar of 0.45 and 0.54 for predicting no change"}}, "known_limit": "Against measurements of liquid metals on crystals with a gap, this method's works of separation did worse than predicting no change. They are those of ideal, clean faces, and can be many times the measured ones, above all on diamond, SiC and nitrides. Our DFT code often warns that a k-mesh, which is shifted off Γ, lacks the crystal's symmetry. For 107 bulk crystals with that warning, the HSE06 gaps were within 0.1 eV of VASP's. Its effect on the slabs is untested.", "warnings": ["Nothing tests how far the two crystals would react in time, or whether this interface could be grown. Other faces, endings or oxygen contents can give very different values."], "caution": "Some of these results are doubtful; see the notes after them.", "substrate": {"formula": "HgCdO2", "space_group": "C2/m", "lattice_lengths_A": [6.019, 3.463, 6.466], "face": "(100)", "cells_in_the_ending": 1, "outer_planes_before_relaxing": "O, HgCd at 0.7 Å, O at 1.4 Å, O at 2.9 Å", "on_the_relaxed_bare_face": "each element's outermost atom lies at a depth of 0.0 Å for O, 0.5 Å for Hg and 0.6 Å for Cd", "hse06_gap_eV": 1.85, "r2scan_rvv10_gap_without_spin_orbit_coupling_eV": 0.79, "spin_orbit_coupling_included": true, "bare_ionisation_energy_eV": 6.46, "bare_electron_affinity_eV": 4.61}, "film": {"formula": "Pd2B", "space_group": "Pnnm", "lattice_lengths_A": [4.702, 5.133, 3.137], "face": "(110)", "cells_in_the_ending": 1, "outer_planes_before_relaxing": "Pd, Pd at 1.1 Å, B₂ at 1.4 Å, Pd at 1.7 Å", "on_the_relaxed_bare_face": "each element's outermost atom lies at a depth of 0.0 Å for Pd and 1.2 Å for B", "note": "The lattice lengths are the unstrained crystal's, and the bare levels the strained film's.", "bare_work_function_eV": 4.43}, "fit": "2 cells of Pd₂B(110) on 2 of HgCdO₂(100), with [001] along [001], in 44.8 Å² and 112 atoms; the film is strained by +3.1% and −0.5% in the plane and −1.0% along its normal", "values": {"electron_barrier_eV": 0.09, "hole_barrier_eV": 1.76, "work_of_separation_J_per_m2": 1.84, "shortest_distance_across_A": 1.31, "interface_dipole_eV": -0.26}, "standard_errors": {"electron_barrier_eV": 0.2, "hole_barrier_eV": 0.2, "interface_dipole_eV": 0.2}, "definitions": {"electron_barrier_eV": "The substrate's conduction edge less the Fermi level.", "hole_barrier_eV": "The Fermi level less the substrate's valence edge.", "work_of_separation_J_per_m2": "The energy to part the interface into two relaxed slabs, with the film still strained.", "shortest_distance_across_A": "The shortest distance between an atom of the substrate and one of the film.", "interface_dipole_eV": "How far joining raises the film's levels against the substrate's, from where a common vacuum level puts them.", "standard_errors": "Rough allowances for tied endings, a field in a slab, charge in r²SCAN's bands or a semimetal's gap on the k-mesh. They aren't statistical, and leave out the method's own error."}, "search": ["the learned potential PET-MAD, with D3's dispersion, relaxed 32 placings, and has a work of separation of 1.97 J/m² for this one", "HgCdO₂ ends, before relaxing and in one cell of its face, in O, HgCd at 0.7 Å, O at 1.4 Å, O at 2.9 Å", "Pd₂B ends, before relaxing and in one cell of its face, in Pd, Pd at 1.1 Å, B₂ at 1.4 Å, Pd at 1.7 Å"], "other_endings": [], "bonding": "shortest distance across 1.31 Å (B–O, the film's atom first); contacts within 1.17 times their covalent radii and 0.7 Å of both atoms' shortest: B–O 2.2 per nm² at 1.31 Å, Pd–O 2.2 per nm² at 2.15 Å, B–Hg 2.2 per nm² at 2.27 Å, Pd–Hg 6.7 per nm² at 2.84–2.87 Å, Pd–Cd 2.2 per nm² at 3.30 Å", "structure": {"cell_A": [[0.0, 6.466, 0.0], [-6.927, 0.0, 0.0], [0.0, 0.0, 50.4]], "symbols": "O Hg Cd O O Hg Cd O O Hg Cd O O Hg Cd O O Hg Cd O O Hg Cd O O Hg Cd O O Hg Cd O O Hg Cd O O Hg Cd O O Hg Cd O O Hg Cd O O Hg Cd O O Hg Cd O O Hg Cd O O Hg Cd O Pd Pd B B Pd Pd Pd Pd B B Pd Pd Pd Pd B B Pd Pd Pd Pd B B Pd Pd Pd Pd B B Pd Pd Pd Pd B B Pd Pd Pd Pd B B Pd Pd Pd Pd B B Pd Pd", "substrate_atoms": 64, "positions_from_the_learned_potential_A": [[-1.73, 3.6, 7.26], [-1.73, 5.49, 7.78], [-3.46, 2.37, 7.89], [-1.73, 0.92, 8.33], [-3.46, 2.71, 10.13], [-3.46, 4.57, 10.74], [-1.73, 1.33, 10.67], [-3.46, 6.44, 11.34], [-1.73, 1.89, 12.91], [-1.73, 3.76, 13.59], [-3.46, 0.53, 13.59], [-1.73, 5.63, 14.28], [-3.46, 1.14, 15.82], [-3.46, 3.01, 16.51], [-1.73, 6.24, 16.51], [-3.46, 4.88, 17.19], [-1.73, 0.39, 18.73], [-1.73, 2.26, 19.42], [-3.46, 5.49, 19.42], [-1.73, 4.12, 20.11], [-3.46, 6.1, 21.65], [-3.46, 1.5, 22.33], [-1.73, 4.74, 22.33], [-3.46, 3.37, 23.02], [-1.74, 5.31, 24.6], [-1.71, 0.7, 25.25], [-3.46, 3.89, 25.21], [-1.69, 2.56, 25.89], [-3.46, 4.39, 27.51], [-3.43, 6.31, 27.93], [-1.71, 3.1, 28.07], [-3.47, 1.77, 28.38], [-5.19, 3.6, 7.26], [-5.19, 5.49, 7.78], [-0.0, 2.37, 7.89], [-5.2, 0.92, 8.33], [-6.93, 2.71, 10.13], [-6.93, 4.57, 10.74], [-5.2, 1.33, 10.67], [-0.0, 6.44, 11.34], [-5.19, 1.89, 12.91], [-5.19, 3.76, 13.59], [0.0, 0.53, 13.59], [-5.19, 5.63, 14.28], [0.0, 1.14, 15.82], [0.0, 3.01, 16.51], [-5.19, 6.24, 16.51], [0.0, 4.88, 17.19], [-5.19, 0.39, 18.73], [-5.19, 2.26, 19.42], [0.0, 5.49, 19.42], [-5.19, 4.12, 20.11], [0.0, 6.1, 21.65], [0.0, 1.5, 22.33], [-5.19, 4.74, 22.33], [0.0, 3.37, 23.02], [-5.18, 5.29, 24.61], [-5.22, 0.68, 25.22], [-0.01, 3.98, 25.24], [-5.25, 2.55, 25.85], [-6.92, 4.45, 27.62], [-6.75, 5.4, 29.5], [-5.25, 3.08, 28.0], [-0.12, 1.91, 29.36], [-1.14, 1.77, 43.14], [-3.42, 3.38, 42.15], [-4.78, 1.77, 41.94], [-1.29, 3.38, 41.89], [-6.1, 3.38, 41.63], [-1.49, 1.77, 40.48], [-4.29, 1.78, 39.85], [-6.59, 3.39, 38.78], [-1.02, 1.77, 38.46], [-4.48, 3.4, 38.48], [-2.38, 3.38, 38.18], [-4.68, 1.78, 37.11], [-0.53, 1.77, 36.42], [-2.82, 3.38, 35.38], [-4.19, 1.77, 35.08], [-0.73, 3.36, 35.02], [-5.54, 3.39, 34.78], [-0.85, 1.76, 33.66], [-3.7, 1.74, 33.08], [-6.03, 3.35, 31.93], [-0.22, 1.87, 30.65], [-3.92, 3.37, 31.72], [-1.79, 3.37, 31.44], [-3.99, 1.79, 30.44], [-1.14, 5.0, 43.14], [-3.42, 0.15, 42.15], [-4.78, 5.0, 41.94], [-1.29, 0.15, 41.89], [-6.1, 0.15, 41.63], [-1.49, 5.0, 40.48], [-4.29, 5.01, 39.85], [-6.59, 0.15, 38.78], [-1.02, 5.0, 38.46], [-4.48, 0.16, 38.48], [-2.38, 0.15, 38.18], [-4.68, 5.02, 37.11], [-0.53, 5.0, 36.42], [-2.82, 0.16, 35.4], [-4.17, 5.01, 35.08], [-0.73, 0.18, 35.04], [-5.54, 0.15, 34.75], [-0.92, 5.01, 33.71], [-3.72, 5.0, 33.06], [-6.03, 0.23, 31.85], [-0.46, 5.01, 31.68], [-3.92, 0.13, 31.66], [-1.8, 0.17, 31.38], [-3.99, 4.96, 30.37]], "relaxed_positions_A": [[-1.73, 3.6, 7.26], [-1.73, 5.49, 7.78], [-3.46, 2.37, 7.89], [-1.73, 0.92, 8.33], [-3.46, 2.71, 10.13], [-3.46, 4.57, 10.74], [-1.73, 1.33, 10.67], [-3.46, 6.44, 11.34], [-1.73, 1.89, 12.91], [-1.73, 3.76, 13.59], [-3.46, 0.53, 13.59], [-1.73, 5.63, 14.28], [-3.46, 1.14, 15.82], [-3.46, 3.01, 16.51], [-1.73, 6.24, 16.51], [-3.46, 4.88, 17.19], [-1.73, 0.39, 18.73], [-1.73, 2.26, 19.42], [-3.46, 5.49, 19.42], [-1.73, 4.12, 20.11], [-3.46, 6.1, 21.65], [-3.46, 1.5, 22.33], [-1.73, 4.74, 22.33], [-3.46, 3.37, 23.02], [-1.77, 5.28, 24.58], [-1.72, 0.68, 25.24], [-3.48, 3.86, 25.22], [-1.7, 2.54, 25.88], [-3.49, 4.34, 27.48], [-3.48, 6.26, 27.92], [-1.74, 3.07, 28.09], [-3.52, 1.73, 28.28], [-5.19, 3.6, 7.26], [-5.19, 5.49, 7.78], [-0.0, 2.37, 7.89], [-5.2, 0.92, 8.33], [-6.93, 2.71, 10.13], [-6.93, 4.57, 10.74], [-5.2, 1.33, 10.67], [-0.0, 6.44, 11.34], [-5.19, 1.89, 12.91], [-5.19, 3.76, 13.59], [0.0, 0.53, 13.59], [-5.19, 5.63, 14.28], [0.0, 1.14, 15.82], [0.0, 3.01, 16.51], [-5.19, 6.24, 16.51], [0.0, 4.88, 17.19], [-5.19, 0.39, 18.73], [-5.19, 2.26, 19.42], [0.0, 5.49, 19.42], [-5.19, 4.12, 20.11], [0.0, 6.1, 21.65], [0.0, 1.5, 22.33], [-5.19, 4.74, 22.33], [0.0, 3.37, 23.02], [-5.19, 5.27, 24.59], [-5.24, 0.67, 25.23], [-0.03, 3.97, 25.25], [-5.28, 2.54, 25.85], [-6.97, 4.44, 27.55], [-6.8, 5.34, 29.51], [-5.31, 3.06, 28.03], [-0.18, 1.91, 29.39], [-1.07, 1.81, 43.14], [-3.36, 3.42, 42.14], [-4.71, 1.81, 41.93], [-1.22, 3.42, 41.88], [-6.03, 3.42, 41.62], [-1.42, 1.81, 40.47], [-4.22, 1.81, 39.84], [-6.52, 3.43, 38.77], [-0.96, 1.81, 38.45], [-4.42, 3.43, 38.47], [-2.31, 3.42, 38.17], [-4.62, 1.82, 37.1], [-0.46, 1.81, 36.41], [-2.76, 3.41, 35.37], [-4.14, 1.81, 35.09], [-0.67, 3.41, 35.03], [-5.49, 3.43, 34.76], [-0.8, 1.81, 33.64], [-3.75, 1.8, 33.06], [-6.02, 3.37, 31.91], [-0.31, 1.89, 30.69], [-3.89, 3.42, 31.73], [-1.77, 3.48, 31.39], [-3.89, 1.85, 30.39], [-1.07, 5.04, 43.14], [-3.36, 0.19, 42.14], [-4.71, 5.04, 41.93], [-1.22, 0.19, 41.88], [-6.03, 0.19, 41.62], [-1.42, 5.04, 40.47], [-4.22, 5.05, 39.84], [-6.52, 0.19, 38.77], [-0.96, 5.04, 38.45], [-4.42, 0.2, 38.47], [-2.31, 0.19, 38.17], [-4.62, 5.05, 37.1], [-0.46, 5.04, 36.41], [-2.76, 0.2, 35.38], [-4.13, 5.04, 35.08], [-0.67, 0.22, 35.03], [-5.5, 0.18, 34.74], [-0.86, 5.05, 33.71], [-3.64, 5.05, 33.05], [-6.03, 0.34, 31.84], [-0.38, 5.08, 31.7], [-3.9, 0.2, 31.69], [-1.8, 0.2, 31.4], [-4.09, 5.02, 30.4]], "largest_force_eV_per_A": 0.021}, "notes_on_the_results": {"warnings": ["The Fermi level has reached r²SCAN's own conduction band, whose carriers hold it back, so the barriers are less sure. The edges are read just behind the relaxed atoms.", "The joined cell has rearranged, moving an atom of Hg in HgCdO₂ by 1.8 Å, and another search could end elsewhere.", "The crystals have begun to react or mix, and the values include that. These atoms have lost at least half of their shortest bonds to their own crystal, and are bonded to the other: 1 Hg of HgCdO₂ (from O to B) and 1 O of HgCdO₂ (from Hg to B)."]}, "run_times": ["structure search with the learned potential PET-MAD and D3 (112 atoms): 183 s on 16 vCPUs (AMD EPYC).", "r²SCAN+rVV10 potentials and edges of a bulk crystal in our DFT code (4 atoms): 4 s on 16 vCPUs (AMD EPYC).", "HSE06 band edges of a bulk crystal in our DFT code (4 atoms): 6 s on 16 vCPUs (AMD EPYC).", "r²SCAN+rVV10 relaxation of a slab in our DFT code, 3 runs (48 to 112 atoms): 59 to 574 s each on 16 vCPUs (Intel Xeon).", "r²SCAN+rVV10 single point of a slab in our DFT code, 3 runs (48 to 112 atoms): 108 to 435 s each on 16 vCPUs (Intel Xeon)."]}